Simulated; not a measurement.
{"formula": "Rh3Si7", "space_group": "Im-3m", "property": "electric field gradients and quadrupole couplings", "method": {"name": "r²SCAN", "program": "dft", "known_error": "These runs use's own PAW data, which differ from the ground state's."}, "notes": ["The gradients are for atoms at rest. Vzz is the tensor's principal value of largest size. A site's number counts its element's sites in the structure's order."], "caution": "Some of these results are doubtful; see the notes after them.", "structure": {"cell": {"a": 8.341}, "sites": [["Rh", "12e", 0.3397, 0, 0], ["Si", "12d", 0.25, 0, 0.5], ["Si", "16f", 0.1683, 0.1683, 0.1683]], "relaxed_in": "r²SCAN", "starting_structure": "a guess, made by putting other elements into a known structure and scaling its cell"}, "values": {"sites": {"Rh": {"Vzz_1e21_V_per_m2": -1.67, "asymmetry": 0.0, "Vzz_axis": "along ⟨100⟩ (towards a neighbouring Rh)"}, "Si1": {"Vzz_1e21_V_per_m2": -2.96, "asymmetry": 0.0}, "Si2": {"Vzz_1e21_V_per_m2": -0.97, "asymmetry": 0.0}}}, "ground_state": {"method": "r²SCAN", "program": "dft", "energy_above_hull_meV_per_atom": 110, "magnetic_order": "none"}, "notes_on_the_results": {"notes": ["Among the atoms of Rh, Vzz lies along 3 different directions.", "By Löwdin's projections in the DFT code, Rh's d orbitals hold 8.33 electrons, and dxy + dx²−y² − (dxz + dyz)/2 − dz² is −0.06, with z along the axis of Vzz. These counts move charge from anions to cations, so they compare only between sites with like neighbours, and to about 0.03 electron. A positive imbalance makes Vzz more positive, but uneven p orbitals, which aren't counted, often outweigh it.", "At Si1 and Si2, a coarser mesh of k-points may change the gradient by up to a quarter, or by 0.04 × 10²¹ V/m² where it is small.", "The remaining notes are on the crystal's structure and ground state.", "The ground state's bands, in r²SCAN, touch or overlap only slightly, and that functional can close a real gap."]}, "run_times": {"this_property": ["r²SCAN single point with electric field gradients (20 atoms, 9×9×9 k-mesh): 37 s on 4 vCPUs (Intel Xeon).", "r²SCAN single point with electric field gradients on a coarser k-mesh as a check (20 atoms, 7×7×7 k-mesh): 27 s on 4 vCPUs (Intel Xeon).", "r²SCAN single point (20 atoms, 7×7×7 k-mesh): 20 s on 4 vCPUs (Intel Xeon).", "Together these used 5.6 vCPU-minutes."]}}